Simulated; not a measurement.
{"material": "Fm-3m PbS(100) on P6₃/mmc SrAgP(10-10)", "family": "junctions of semiconductors and insulators", "design": {"substrate": "SrAgP", "film": "PbS", "fit": 1}, "method": "One abrupt interface between two stoichiometric slabs in vacuum, at 0 K, with the film strained to the substrate. Indices are on the axes of each space group's standard setting. Each crystal was relaxed beforehand in r²SCAN+rVV10 in VASP. The learned potential PET-MAD ranked its faces and endings, and with D3 chose the arrangement, and but for magnetic metals and some other magnets set the film's thinning and inner displacements and each slab's far face, which DFT holds as they are. r²SCAN+rVV10 in our DFT code (PAW, 480 eV, dipole correction) relaxed up to 6 Å on each side of the interface, and the same atoms of each slab alone, for up to three pairs of endings. The values are those of the pair with the highest work of separation less the cost of its two cuts, which is the potential's less what the bare slabs gain in DFT. Band edges are those of the unstrained bulk crystals in HSE06, plus any spin–orbit shift, lined up by the atoms' potentials in each slab's middle, and followed to the interface along any field there. The spin–orbit shifts of PbS are HSE06's own, on that build. They're how far the whole zone's edges move, against the mean potential, when the coupling is turned on. The spin–orbit shifts of SrAgP are from r²SCAN in VASP.", "check_against_measurements": {"summary": "The valence offsets were compared with published measurements on 103 pairs, whatever face was measured, and the conduction offsets on 40, many of them derived from measured gaps. They were 0.91 and 0.93 eV off (root mean square). Half of the valence offsets were within 0.38 eV, but 19 missed by over 1 eV, and the worst by 3.9 eV. Sorted afterwards, those with a face that is said to be made neutral by a partly filled plane, or with a warning of a field, did no better than predicting no change, and those with a gap of over 6 eV were about 1.2 eV off. The work and the dipole are unchecked. About a fifth of the library was added after this comparison: most of its magnets, ordered alloys and semimetals, every crystal of over 24 atoms, and those with Pr, Nd or a noble gas.", "properties": {"valence offset": {"bar": "missed, with a mean error in a change of 0.92 eV, against a bar of 0.35 and 1.76 for predicting no change", "least_change_taken_as_resolved": "0.95 eV"}, "conduction offset": {"bar": "missed, with a mean error in a change of 0.70 eV, against a bar of 0.35 and 1.42 for predicting no change", "least_change_taken_as_resolved": "0.95 eV"}}}, "known_limit": "Our DFT code often warns that a k-mesh, which is shifted off Γ, lacks the crystal's symmetry. For 107 bulk crystals with that warning, the HSE06 gaps were within 0.1 eV of VASP's. Its effect on the slabs is untested.", "warnings": ["Nothing tests how far the two crystals would react in time, or whether this interface could be grown. Other faces, endings or oxygen contents can give very different values."], "caution": "Some of these results are doubtful; see the notes after them.", "substrate": {"formula": "SrAgP", "space_group": "P6_3/mmc", "lattice_lengths_A": [4.394, 4.394, 8.251], "face": "(10-10)", "cells_in_the_ending": 1, "outer_planes_before_relaxing": "Ag, P at 1.3 Å, Sr₂ at 2.5 Å", "on_the_relaxed_bare_face": "each element's outermost atom lies at a depth of 0.0 Å for Ag, 1.0 Å for P and 2.3 Å for Sr", "hse06_gap_eV": 0.94, "r2scan_rvv10_gap_without_spin_orbit_coupling_eV": 0.6, "spin_orbit_coupling_included": true, "bare_ionisation_energy_eV": 3.63, "bare_electron_affinity_eV": 2.69}, "film": {"formula": "PbS", "space_group": "Fm-3m", "lattice_lengths_A": [5.944, 5.944, 5.944], "face": "(100)", "cells_in_the_ending": 1, "outer_planes_before_relaxing": "PbS, PbS at 3.0 Å", "on_the_relaxed_bare_face": "each element's outermost atom lies at a depth of 0.0 Å for Pb and 0.0 Å for S", "note": "The lattice lengths are the unstrained crystal's, and the bare levels the strained film's.", "hse06_gap_eV": 0.3, "r2scan_rvv10_gap_without_spin_orbit_coupling_eV": 0.59, "spin_orbit_coupling_included": true, "bare_ionisation_energy_eV": 4.48, "bare_electron_affinity_eV": 4.18}, "fit": "2 cells of PbS(100) on 1 of SrAgP(10-10), with [011] along [1-210], in 36.3 Å² and 68 atoms; the film is strained by +4.5% and −1.8% in the plane and −0.2% along its normal", "values": {"valence_offset_eV": null, "conduction_offset_eV": null, "work_of_separation_J_per_m2": 0.65, "shortest_distance_across_A": 2.5, "interface_dipole_eV": null, "alignment": null}, "standard_errors": {"valence_offset_eV": null, "conduction_offset_eV": null, "interface_dipole_eV": null}, "definitions": {"valence_offset_eV": "The film's valence edge less the substrate's.", "conduction_offset_eV": "The film's conduction edge less the substrate's.", "work_of_separation_J_per_m2": "The energy to part the interface into two relaxed slabs, with the film still strained.", "shortest_distance_across_A": "The shortest distance between an atom of the substrate and one of the film.", "interface_dipole_eV": "How far joining raises the film's levels against the substrate's, from where a common vacuum level puts them.", "standard_errors": "Rough allowances for tied endings, a field in a slab, charge in r²SCAN's bands or a semimetal's gap on the k-mesh. They aren't statistical, and leave out the method's own error."}, "search": ["the learned potential PET-MAD, with D3's dispersion, relaxed 32 placings, and has a work of separation of 0.69 J/m² for this one", "SrAgP ends, before relaxing and in one cell of its face, in Ag, P at 1.3 Å, Sr₂ at 2.5 Å", "PbS ends, before relaxing and in one cell of its face, in PbS, PbS at 3.0 Å"], "other_endings": [], "bonding": "shortest distance across 2.50 Å (S–Ag, the film's atom first); contacts within 1.17 times their covalent radii and 0.7 Å of both atoms' shortest: S–Ag 2.8 per nm² at 2.50 Å, Pb–Ag 5.5 per nm² at 3.10 Å", "structure": {"cell_A": [[4.394, 0.0, 0.0], [0.0, 8.251, 0.0], [0.0, 0.0, 60.48]], "symbols": "Ag P Sr Sr Ag P Ag P Sr Sr Ag P Ag P Sr Sr Ag P Ag P Sr Sr Ag P Ag P Sr Sr Ag P Ag P Sr Sr P Ag Pb S Pb S Pb S Pb S Pb S Pb S Pb S Pb S Pb S Pb S Pb S Pb S Pb S Pb S Pb S Pb S", "substrate_atoms": 36, "positions_from_the_learned_potential_A": [[2.2, 6.19, 7.15], [0.0, 6.18, 8.13], [2.2, 0.01, 9.46], [2.2, 4.12, 9.46], [4.39, 6.19, 10.66], [4.39, 2.06, 10.56], [2.2, 2.06, 11.92], [2.19, 6.19, 11.92], [4.39, 0.0, 13.19], [4.39, 4.13, 13.19], [2.2, 6.19, 14.45], [2.2, 2.06, 14.45], [0.0, 2.06, 15.72], [0.0, 6.19, 15.72], [2.2, 0.0, 16.99], [2.2, 4.13, 16.99], [4.39, 6.19, 18.26], [4.39, 2.06, 18.26], [2.2, 2.06, 19.53], [2.2, 6.19, 19.53], [4.39, 0.0, 20.8], [4.39, 4.13, 20.8], [2.2, 6.19, 22.06], [2.2, 2.06, 22.06], [0.0, 2.06, 23.33], [0.0, 6.19, 23.33], [2.2, 0.0, 24.6], [2.2, 4.13, 24.6], [0.0, 6.27, 25.9], [0.0, 2.06, 25.84], [2.2, 1.94, 27.07], [2.2, 6.22, 27.23], [0.0, 8.21, 28.62], [4.39, 4.12, 28.21], [2.2, 2.07, 29.54], [0.0, 2.39, 30.68], [4.39, 3.49, 53.33], [2.21, 5.56, 53.3], [2.2, 5.56, 50.54], [0.01, 3.49, 50.58], [4.39, 3.49, 47.44], [2.2, 5.56, 47.44], [2.2, 5.56, 44.47], [4.39, 3.49, 44.47], [4.39, 3.49, 41.5], [2.2, 5.56, 41.5], [2.2, 5.56, 38.54], [4.39, 3.49, 38.54], [4.39, 3.46, 35.59], [2.22, 5.62, 35.41], [2.21, 5.51, 32.65], [0.03, 3.69, 32.82], [4.39, 7.62, 53.33], [2.21, 1.43, 53.3], [2.2, 1.43, 50.54], [0.01, 7.62, 50.58], [4.39, 7.62, 47.44], [2.2, 1.43, 47.44], [2.2, 1.43, 44.47], [4.39, 7.62, 44.47], [4.39, 7.62, 41.5], [2.2, 1.43, 41.5], [2.2, 1.43, 38.54], [4.39, 7.62, 38.54], [4.39, 7.64, 35.49], [2.23, 1.45, 35.56], [2.2, 1.29, 32.6], [0.02, 7.68, 32.41]], "relaxed_positions_A": [[2.2, 6.19, 7.15], [0.0, 6.18, 8.13], [2.2, 0.01, 9.46], [2.2, 4.12, 9.46], [4.39, 6.19, 10.66], [4.39, 2.06, 10.56], [2.2, 2.06, 11.92], [2.19, 6.19, 11.92], [4.39, 0.0, 13.19], [4.39, 4.13, 13.19], [2.2, 6.19, 14.45], [2.2, 2.06, 14.45], [0.0, 2.06, 15.72], [0.0, 6.19, 15.72], [2.2, 0.0, 16.99], [2.2, 4.13, 16.99], [4.39, 6.19, 18.26], [4.39, 2.06, 18.26], [2.2, 2.06, 19.53], [2.2, 6.19, 19.53], [4.39, 0.0, 20.8], [4.39, 4.13, 20.8], [2.2, 6.19, 22.06], [2.2, 2.06, 22.06], [0.0, 2.06, 23.33], [0.0, 6.19, 23.33], [2.2, 0.0, 24.6], [2.2, 4.13, 24.6], [0.0, 6.26, 25.88], [0.0, 2.05, 25.85], [2.2, 1.97, 27.08], [2.2, 6.21, 27.23], [0.0, 8.2, 28.59], [4.4, 4.14, 28.22], [2.2, 2.03, 29.57], [0.0, 2.38, 30.67], [4.4, 3.51, 53.32], [2.22, 5.58, 53.29], [2.21, 5.58, 50.53], [0.02, 3.51, 50.56], [4.4, 3.51, 47.42], [2.21, 5.57, 47.42], [2.21, 5.57, 44.45], [4.4, 3.51, 44.45], [4.4, 3.51, 41.49], [2.21, 5.57, 41.49], [2.21, 5.57, 38.52], [4.4, 3.51, 38.52], [4.4, 3.44, 35.6], [2.21, 5.62, 35.41], [2.21, 5.48, 32.65], [0.01, 3.66, 32.82], [4.4, 7.63, 53.32], [2.22, 1.45, 53.29], [2.21, 1.45, 50.53], [0.02, 7.64, 50.56], [4.4, 7.64, 47.42], [2.21, 1.45, 47.42], [2.21, 1.45, 44.45], [4.4, 7.64, 44.45], [4.4, 7.64, 41.49], [2.21, 1.45, 41.49], [2.21, 1.45, 38.52], [4.4, 7.64, 38.52], [4.4, 7.64, 35.46], [2.21, 1.46, 35.58], [2.2, 1.3, 32.58], [0.01, 7.65, 32.46]], "largest_force_eV_per_A": 0.041}, "notes_on_the_results": {"warnings": ["Spin–orbit coupling may close or invert PbS's gap, so its edges may be out by a few tenths of an eV.", "The comparison with measurements had no search of the whole zone, and took every spin–orbit shift from r²SCAN, so it doesn't test how the edges of PbS are found here."], "why_null": "Values of valence_offset_eV, conduction_offset_eV, interface_dipole_eV and alignment that aren't known to be sound are left out."}, "run_times": ["structure search with the learned potential PET-MAD and D3 (68 atoms): 130 s on 16 vCPUs (Intel Xeon).", "r²SCAN+rVV10 potentials and edges of a bulk crystal in our DFT code, 2 runs (2 to 6 atoms): 4 to 5 s each on 16 vCPUs (AMD EPYC).", "HSE06 band edges of a bulk crystal in our DFT code, 2 runs (2 to 6 atoms): 8 to 20 s each on 16 vCPUs (AMD EPYC, Intel Xeon).", "r²SCAN+rVV10 relaxation of a slab in our DFT code, 3 runs (32 to 68 atoms): 31 to 160 s each on 16 vCPUs (AMD EPYC, Intel Xeon).", "r²SCAN+rVV10 single point of a slab in our DFT code, 3 runs (32 to 68 atoms): 28 to 111 s each on 16 vCPUs (AMD EPYC, Intel Xeon).", "HSE06 band edges of SrAgP, at listed points and over the zone, in our DFT code (6 atoms): 11 s on 16 vCPUs (AMD EPYC).", "HSE06 band edges of PbS, at listed points and over the zone, in our DFT code (2 atoms): 9 s on 16 vCPUs (AMD EPYC).", "HSE06 band edges of PbS over the zone, without and with spin–orbit coupling, each started from r²SCAN, in our DFT code (2 atoms): 54 s on 16 vCPUs (Intel Xeon)."]}